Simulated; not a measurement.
{"property": "how strain changes a point defect's energies", "host": "β-Ga2O3", "formula": "Ga2O3", "defect": "N on a site of O paired with an interstitial Ga", "symbol": "N_O–Ga_i", "method": "Plane-wave PAW DFT, in a supercell of 170 sites with one k-point away from Γ, Gaussian smearing of 0.01 eV and no symmetry, at 0 K and without vibrations, dispersion or spin–orbit coupling. Each charge starts from its own lowest site, structure and spin, which a search of many sites, rebonded shapes and random moves had found in r²SCAN and HSE06, without strain and with an older build. HSE06 relaxed the atoms to 0.005 eV/Å without strain, and to 0.01 at each strain of the series. DD-r²SCAN and r²SCAN each moved the atoms again, without strain. Each method has its own lattice and elastic constants, and its cutoff's middle is 510 eV in HSE06, 570 eV in DD-r²SCAN and 570 eV in r²SCAN. DD-r²SCAN is a dielectric-dependent global hybrid on r²SCAN, whose 26.5% of exact exchange is the inverse of r²SCAN's optical permittivity. G₀W₀ gives only the slope of the host's gap, on r²SCAN's orbitals and lattice and among 4×2×2 k-points, and warned that its gap or screening isn't converged. Each relaxed cell was searched for lower electronic states. A strained one starts from the unstrained structure and magnetic order, so another form may come lower under strain. Dipoles come from the stress less the perfect supercell's, averaged over the defect's own symmetry. Charged formation energies have Kumagai and Oba's correction, with r²SCAN's static permittivity and its slope in the strain. Their dipoles take the band edge's own slope, in place of the program's estimated offset.", "known_error": "Against measurements, and as a share of their mean size, HSE06 missed the volumes of 12 dopants in Si, Ge, GaAs and diamond by 20% on average, the pressure shifts of 16 levels in Si, Ge, GaAs and InP by 19%, and the traceless dipoles of 6 defects in Si and diamond by 26%, with every clear sign right. Most of those levels' shifts are largely the band's own. No other host was checked, and so no oxide or nitride.", "definitions": "Strain and stress are positive in tension. The conventional cell's a lies along x and its b in the plane of x and y, and tensors are listed as xx, yy, zz, yz, xz and xy. The elastic dipole is minus the formation energy's slope in the strain, with the atoms' chemical potentials fixed. The relaxation volume is that energy's slope in the pressure, where 1 Å³ is 6.24 meV/GPa. It's the crystal's change of volume at a fixed number of sites. An atom's listed neighbours are only its nearest, and may leave out bonds that are over about a tenth longer. A charged defect's values depend on where its electrons go, and have the Fermi level tied to the valence band's top unless they name the conduction band. Where a strain splits either edge, dipoles and slopes take its mean, while the series takes the highest valence state and the lowest conduction one. Under biaxial strain the crystal is a film on the named plane with a free face, and under uniaxial stress a bar along the named direction with free sides, both by linear elasticity. The values hold only for the printed form and its copies under the host's symmetry. Any form on an unlike site or along an unlike bond wasn't strained, though it can lie close in energy and have slopes of the other sign.", "notes": ["By the search it can also take the charge +4, at which it wasn't strained."], "host_crystal": {"space_group": "C2/m", "a_b_c_Å": {"HSE06": [12.279, 3.042, 5.808], "DD-r²SCAN": [12.163, 3.017, 5.77], "r²SCAN": [12.256, 3.04, 5.809]}, "β_in_HSE06_degrees": 103.8, "volume_per_atom_Å3": {"HSE06": 10.53, "DD-r²SCAN": 10.28, "r²SCAN": 10.51}, "bulk_modulus_GPa": {"HSE06": 181, "DD-r²SCAN": 197, "r²SCAN": 181}, "elastic_constants_in_HSE06_GPa": {"C11": 246, "C12": 127, "C13": 135, "C15": -19, "C22": 357, "C23": 81, "C25": 14, "C33": 358, "C35": 8, "C44": 52, "C46": 18, "C55": 76, "C66": 99}, "band_gap_eV": {"HSE06": 4.19, "DD-r²SCAN": 5.74, "r²SCAN": 3.02}, "gap_under_pressure_meV_per_GPa": {"HSE06": 46.3, "DD-r²SCAN": 44.7, "r²SCAN": 45.0, "G₀W₀": 53.8}, "dipole_to_add_per_unit_charge_for_the_conduction_band_in_HSE06_eV": [8.4, 7.8, 9.0, 0.0, -0.6, 0.0]}, "states": [{"charge": 2, "net_spin_μB": 0, "structure_in_HSE06": {"point_group_within_0.1_Å": "m", "in_words": "One N has 4 Ga at 1.81 to 1.98 Å, and lies on a site of O, which in the perfect crystal has 3 neighbours at a mean 1.91 Å. One Ga lies between the sites, with 3 O at 1.82 to 1.95 Å and 1 N at 1.85 Å. One Ga lies between the sites, with 1 N at 1.81 Å, 3 O at 1.85 to 1.90 Å and 1 Ga at 2.53 Å. A site of Ga, which in the perfect crystal has 4 neighbours at a mean 1.84 Å, is empty, with 1 N at 1.79 Å and 3 O at 1.94 to 2.05 Å from its middle. The host's other largest moves are Ga by 0.61 Å.", "nearest_atoms_Å": ["Ga 1.30 0.01 0.17", "Ga -1.43 -0.01 0.17", "N -0.10 0.00 -1.05", "O 1.32 1.58 1.09", "O 1.32 -1.57 1.09", "O -1.33 0.00 2.02", "O -2.66 1.43 0.10", "O -2.65 -1.45 0.09", "O 3.25 0.01 0.12", "Ga 0.13 1.54 -2.27", "Ga 0.13 -1.54 -2.28", "Ga -3.37 0.01 1.79"]}, "Bader_charges_and_volumes_in_HSE06": "N -1.64 e and 12.3 Å³; Ga +1.88 e and 7.6 Å³; Ga +1.82 e and 8.5 Å³; the perfect host's Ga +2.01 e and 7.7 Å³; the perfect host's O -1.34 e and 12.4 Å³", "elastic_dipole_eV": {"HSE06": [22.1, 13.4, 20.0, 0.0, -0.9, 0.0], "DD-r²SCAN": [24.0, 14.2, 21.0, 0.0, -0.9, 0.0], "r²SCAN": [21.7, 13.1, 20.2, 0.0, -1.1, 0.0]}, "relaxation_volume_Å3": {"HSE06": 16.8, "DD-r²SCAN": 16.5, "r²SCAN": 16.6}, "relaxation_volume_with_the_Fermi_level_at_the_conduction_band_Å3": {"HSE06": 31.6, "DD-r²SCAN": 30.8, "r²SCAN": 31.1}, "slopes_of_the_formation_energy": {"meV_per_%_of_biaxial_strain": {"(0 0 1)": {"HSE06": -232, "DD-r²SCAN": -248, "r²SCAN": -219}}, "meV_per_%_of_strain_under_uniaxial_stress": {"[1 0 0]": {"HSE06": -115, "DD-r²SCAN": -128, "r²SCAN": -109}}}}, {"charge": 0, "net_spin_μB": 0, "structure_in_HSE06": {"point_group_within_0.1_Å": "m", "in_words": "One N has 4 Ga at 1.89 to 1.98 Å, and lies 0.22 Å from a site of O, which in the perfect crystal has 3 neighbours at a mean 1.87 Å. One Ga has 3 O at 1.89 Å and 1 Ga at 2.23 Å, and lies 0.87 Å from a site of Ga, which in the perfect crystal has 6 neighbours at a mean 2.00 Å. One Ga lies between the sites, with 1 O at 1.88 Å, 1 N at 1.92 Å, 2 O at 2.17 Å, 1 Ga at 2.23 Å and 2 Ga at 2.68 Å. The host's other largest moves are O by 0.56 Å, O by 0.35 Å, O by 0.35 Å and O by 0.32 Å.", "nearest_atoms_Å": ["Ga 1.58 0.00 -1.40", "Ga -0.18 0.00 -0.04", "N -1.40 0.00 1.44", "O -1.48 0.00 -1.40", "O 1.50 -1.72 -2.17", "O 1.49 1.72 -2.17", "Ga -0.64 -1.61 2.05", "Ga -0.64 1.62 2.04", "O 3.03 0.01 -0.18", "Ga -3.38 0.00 1.27", "O 0.74 1.80 0.75", "O 0.75 -1.80 0.76"]}, "Bader_charges_and_volumes_in_HSE06": "N -1.68 e and 13.2 Å³; Ga +1.40 e and 9.9 Å³; Ga +1.26 e and 10.3 Å³", "elastic_dipole_eV": {"HSE06": [22.4, 23.3, 29.7, 0.0, 1.6, 0.0], "DD-r²SCAN": [23.5, 24.9, 31.3, 0.0, 1.7, 0.0], "r²SCAN": [22.0, 23.3, 29.4, 0.0, 1.7, 0.0]}, "relaxation_volume_Å3": {"HSE06": 21.9, "DD-r²SCAN": 21.1, "r²SCAN": 21.6}, "slopes_of_the_formation_energy": {"meV_per_%_of_biaxial_strain": {"(0 0 1)": {"HSE06": -278, "DD-r²SCAN": -290, "r²SCAN": -271}}, "meV_per_%_of_strain_under_uniaxial_stress": {"[1 0 0]": {"HSE06": -66, "DD-r²SCAN": -67, "r²SCAN": -62}}}}], "levels": [{"transition": "(+2/0)", "notes": ["These charges' lowest forms are different centres, on unlike sites. So this level and its shifts hold only if the defect can move from one to the other.", "In r²SCAN it lies outside the gap."], "above_the_valence_band_eV": {"HSE06": 4.15, "DD-r²SCAN": 4.99, "r²SCAN": 3.21}, "growth_of_its_distance_from_the_valence_band_meV_per_GPa": {"HSE06": 16, "DD-r²SCAN": 15, "r²SCAN": 16}, "growth_of_its_distance_from_the_conduction_band_meV_per_GPa": {"HSE06": 30, "DD-r²SCAN": 30, "r²SCAN": 30}}], "agreement_of_the_methods": "Each of the defect's volumes and slopes has 3 methods. Of the 9 that aren't close to zero, they agree on every sign, and their range is a median 7% of the largest size. They agree on the order of the charges' volumes. With r²SCAN in a supercell of 340 sites with its own shape and k-point, the relaxation volume of the charge +2 is 16.4 Å³ against 16.6, which differs by 2% of the host's volume per atom. Its dipole's components change by up to 0.5 eV and its principal values by 0.4, of at most 22.3. With r²SCAN in a supercell of 340 sites with its own shape and k-point, the relaxation volume of the charge 0 is 21.6 Å³ against 21.6, which differs by 0% of the host's volume per atom. Its dipole's components change by up to 0.3 eV and its principal values by 0.3, of at most 29.8.", "series_in_HSE06": {"hydrostatic_pressure": {"volume_change_%": [-1.5, 0.0, 1.5], "pressure_GPa": [2.8, 0.0, -2.63], "band_gap_eV": [4.316, 4.19, 4.065], "charge_+2": {"change_in_formation_energy_meV": [290, 0, -280], "the_same_at_the_conduction_band_meV": [541, 0, -530], "mean_distance_from_N_to_its_4_nearest_Ga_Å": [1.896, 1.906, 1.915], "mean_distance_from_Ga_to_its_3_nearest_O_Å": [1.86, 1.864, 1.868], "mean_distance_from_Ga_to_its_1_nearest_N_Å": [1.799, 1.809, 1.819]}, "charge_0": {"change_in_formation_energy_meV": [373, 0, -368], "mean_distance_from_N_to_its_4_nearest_Ga_Å": [1.91, 1.917, 1.925], "mean_distance_from_Ga_to_its_3_nearest_O_Å": [1.886, 1.888, 1.891], "mean_distance_from_Ga_to_its_1_nearest_O_Å": [1.873, 1.878, 1.882]}, "(+2/0)_between_different_centres_above_the_valence_band_eV": [4.189, 4.148, 4.103], "notes": ["At +1.5%, (+2/0) lies in the conduction band, so the charge 0 isn't stable in the gap there, though the supercell holds it."]}, "biaxial_strain_on_(0 0 1)": {"strain_%": [-2.0, -1.0, 0.0, 1.0, 2.0], "stress_GPa": [-7.17, -3.62, 0.0, 3.62, 7.17], "volume_change_per_unit_strain": 1.39, "band_gap_eV": [4.386, 4.293, 4.19, 4.038, 3.861], "rise_of_the_valence_top_beyond_its_mean_slope_meV": [-2, -1, 0, 41, 98], "charge_+2": {"change_in_formation_energy_meV": [436, 224, 0, -150, -270], "the_same_at_the_conduction_band_meV": [827, 430, 0, -454, -928], "mean_distance_from_N_to_its_4_nearest_Ga_Å": [1.892, 1.899, 1.906, 1.913, 1.92], "mean_distance_from_Ga_to_its_3_nearest_O_Å": [1.863, 1.862, 1.864, 1.868, 1.873], "mean_distance_from_Ga_to_its_1_nearest_N_Å": [1.802, 1.806, 1.809, 1.812, 1.815]}, "charge_0": {"change_in_formation_energy_meV": [530, 272, 0, -284, -579], "mean_distance_from_N_to_its_4_nearest_Ga_Å": [1.897, 1.907, 1.917, 1.928, 1.94], "mean_distance_from_Ga_to_its_3_nearest_O_Å": [1.881, 1.885, 1.888, 1.892, 1.896], "mean_distance_from_Ga_to_its_1_nearest_O_Å": [1.871, 1.875, 1.878, 1.88, 1.881]}, "(+2/0)_between_different_centres_above_the_valence_band_eV": [4.195, 4.172, 4.148, 4.081, 3.993], "notes": ["At +1% and +2%, (+2/0) lies in the conduction band, so the charge 0 isn't stable in the gap there, though the supercell holds it."]}, "uniaxial_stress_along_[1 0 0]": {"strain_%": [-1.0, 0.0, 1.0], "stress_GPa": [-1.6, 0.0, 1.59], "volume_change_per_unit_strain": 0.39, "band_gap_eV": [4.221, 4.19, 4.157], "charge_+2": {"change_in_formation_energy_meV": [104, 0, -108], "the_same_at_the_conduction_band_meV": [166, 0, -174], "mean_distance_from_N_to_its_4_nearest_Ga_Å": [1.908, 1.906, 1.904], "mean_distance_from_Ga_to_its_3_nearest_O_Å": [1.862, 1.864, 1.866], "mean_distance_from_Ga_to_its_1_nearest_N_Å": [1.814, 1.809, 1.806]}, "charge_0": {"change_in_formation_energy_meV": [65, 0, -66], "mean_distance_from_N_to_its_4_nearest_Ga_Å": [1.913, 1.917, 1.921], "mean_distance_from_Ga_to_its_3_nearest_O_Å": [1.889, 1.888, 1.888], "mean_distance_from_Ga_to_its_1_nearest_O_Å": [1.877, 1.878, 1.879]}, "(+2/0)_between_different_centres_above_the_valence_band_eV": [4.128, 4.148, 4.169], "notes": ["At +1%, (+2/0) lies in the conduction band, so the charge 0 isn't stable in the gap there, though the supercell holds it."]}}, "run_times": ["HSE06 relaxation and search for lower states of the perfect supercell, in the DFT code (170 atoms): 29 s on one H200.", "HSE06 relaxation and search for lower states, in the DFT code, 2 runs (171 atoms): 31 to 33 s each on one H100.", "HSE06 relaxations and searches for lower states under strain of the perfect supercell, in the DFT code, 2 runs (170 atoms): 53 to 57 s each on one H200.", "HSE06 relaxations and searches for lower states under strain of the perfect supercell, in the DFT code (170 atoms): 91 s on one H100.", "HSE06 relaxations and searches for lower states under strain, in the DFT code, 2 runs (171 atoms): 192 to 225 s each on one H100.", "DD-r²SCAN relaxation and search for lower states of the perfect supercell, in the DFT code (170 atoms): 42 s on one H200.", "DD-r²SCAN relaxation and search for lower states, in the DFT code, 2 runs (171 atoms): 41 to 62 s each on one H100.", "r²SCAN relaxation and search for lower states of the perfect supercell, in the DFT code (170 atoms): 139 s on 8 vCPUs (AMD EPYC).", "r²SCAN relaxation and search for lower states, in the DFT code, 2 runs (171 atoms): 305 to 322 s each on 8 vCPUs (Intel Xeon).", "r²SCAN relaxation and search for lower states of the perfect supercell, in the DFT code (340 atoms): 209 s on 32 vCPUs (Intel Xeon).", "r²SCAN relaxation and search for lower states, in the DFT code, 2 runs (341 atoms): 399 to 405 s each on 32 vCPUs (AMD EPYC 9755)."]}